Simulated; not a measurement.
{"formula": "AuSb2O6", "space_group": "P2_1/c", "property": "orbital make-up of the electronic states", "method": {"name": "r²SCAN, with Löwdin's projections of the states", "program": "our DFT code", "known_error": "In our tests on 61 crystals, our DFT code and VASP agreed within 0.05 eV on a centre and 1 point on a share nine times in ten, but another choice of orbitals often changes a share by 10 to 60% of itself, and typically moves a centre by 0.1 eV, or by 0.3 for an early metal's d and 0.7 for a metal's p."}, "notes": ["Our DFT code projects the states on free atoms' orbitals, made orthogonal by Löwdin's method, and our own script averages over energy, so counts and shares are approximate.", "A shell's centre is the mean energy of the middle 80% of its filled states, over all its element's atoms, and its marks are the means around their 10% and 90% points. Its count includes its share of the bonds, so a formally empty shell has one too.", "What a shell has below the lowest energy that is counted, as in the 2s bands of N, O and F, is left out, so its count can be short.", "Energies are from the Fermi level, and states are counted down to −12 eV, or −17 for Sb 5s. A shell may have gaps between its marks, so its centre is a mean and needn't be a level. Weight in a distant band can pull a mark far out, and the centre too.", "Densities of states are of both spins, and are converged to about 5%, except beside narrow peaks and in dips. Those at the Fermi level are averaged over about 0.1 eV, so beside a steep edge they take in its tail.", "The rest of the states lies in shells that aren't named, such as most elements' outer s, or in no orbital, as between the atoms. Most metals' empty p shells aren't projected on, so their neighbours' counts and shares take in part of that weight.", "These states are calculated without spin–orbit coupling, which would split Au 5d and Sb 5p.", "The remaining notes are on the crystal's structure and ground state.", "Without a U, r²SCAN can turn an insulating oxide or halide with moments into a metal.", "r²SCAN can give a metal moments that are too large, or that the real one lacks, and can choose the wrong order."], "caution": "The crystal's structure or ground state is in some doubt; see the notes after the results.", "values": {"filled_shells": {"Au 5d": {"electrons_per_atom": 9.2, "centre_eV": -3.26, "lower_mark_eV": -6.2, "upper_mark_eV": -0.8}, "Sb 5s": {"electrons_per_atom": 0.7, "centre_eV": -9.97, "lower_mark_eV": -11.5, "upper_mark_eV": -5.4}, "Sb 5p": {"electrons_per_atom": 1.1, "centre_eV": -6.59, "lower_mark_eV": -8.5, "upper_mark_eV": -3.7}, "O 2p": {"electrons_per_atom": 5.0, "centre_eV": -4.41, "lower_mark_eV": -8.0, "upper_mark_eV": -1.8}}, "states_at_the_fermi_level_per_eV_per_atom": 0.099, "mean_states_per_eV_per_atom_in_ranges_from_the_fermi_level": {"−1.5 to 0 eV": 0.22, "−0.3 to 0 eV": 0.35, "0 to 0.3 eV": 0.027, "0 to 1.5 eV": 0.11}, "shares_at_the_fermi_level_percent": {"O 2p": 44, "Au 5d": 42, "Sb 5s": 3, "Sb 5p": 2, "the rest": 9}, "states_at_the_fermi_level_per_eV_per_atom_of_its_element": {"Au 5d": 0.38, "Sb 5s": 0.015, "Sb 5p": 0.01, "O 2p": 0.065}}, "structure": {"cell": {"a": 4.805, "b": 4.778, "c": 10.656, "beta": 114.89}, "sites": [["Au", "2a", 0, 0, 0], ["Sb", "4e", 0.3335, 0.0296, 0.3315], ["O", "4e", 0.0046, 0.1905, 0.8212], ["O", "4e", 0.3256, 0.6914, 0.9934], ["O", "4e", 0.3747, 0.2147, 0.6973]], "relaxed_in": "r²SCAN", "starting_structure": "a guess, made by putting other elements into another crystal's structure, and relaxing or resizing it with learned potentials"}, "ground_state": {"method": "r²SCAN", "program": "our DFT code", "energy_above_hull_meV_per_atom": 95, "magnetic_order": "antiferromagnetic"}, "notes_on_the_results": {"notes": ["Within 1.5 eV of the Fermi level the density of states, per eV and atom and averaged over about 0.1 eV, is highest (0.58) at −0.65 eV. It stays above half of that from −0.93 to −0.53 eV. Unaveraged, it is under 0.002, as in a gap or a very light band, from about −1.52 to −1.02 eV.", "The remaining notes are on the crystal's structure and ground state.", "Learned potentials relaxed some other structures of this formula and put them higher, and DFT didn't calculate them, so one may still be lower."]}, "run_times": {"this_property": ["Our DFT code, r²SCAN single point with density of states (36 atoms, 128 k-points, 784-point k-mesh for the density of states, spin-polarised): 2.7 min on 16 vCPUs (AMD EPYC)."]}}